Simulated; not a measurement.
{"formula": "GdThAu2", "space_group": "Pmn2_1", "property": "magnetic ground state among collinear orders", "method": {"name": "r²SCAN", "program": "dft", "known_error": "On compounds whose moments are Gd's in our tests, it told rightly whether a magnet has a net moment or is an antiferromagnet in 74 of 88, and gave a net moment to 14 of the 68 antiferromagnets. Its competing phases and elements may have used any of our builds. Put on one zero, their energies agreed within 0.13 meV per atom in nine of ten, but about one magnetic run in fifty ended in another state."}, "notes": ["The moments are spins alone, and a site's is that within a sphere whose radius is about 0.4 of its atom's shortest bond.", "The values with spin–orbit coupling rest on a further run, with no atom moved and the spins started along c. All the others leave it out.", "r²SCAN can choose the wrong magnetic order in a metal."], "caution": "Some of these results are doubtful; see the notes after them.", "values": {"magnetic_order": "antiferromagnetic", "kind_of_order_is_decided_in_this_method": false, "net_moment_μB_per_formula_unit": 0.0, "site_moments_μB": {"Gd": [7.15, -7.15]}, "with_spin_orbit": {"sizes_of_spin_moments_μB": {"Gd": 7.11}}, "without_it_on_the_same_k_points": {"sizes_of_spin_moments_μB": {"Gd": 7.15}}, "list_of_orders": [{"order": "parallel spins", "energy_meV_per_magnetic_atom": 0}, {"order": "spins opposed in half of the Gd–Gd pairs at 3.89 Å, none at 5.90 Å, all at 7.39 Å and half at 7.42 Å", "energy_meV_per_magnetic_atom": 0.5}, {"order": "the ground state's order (spins opposed in half of the Gd–Gd pairs at 3.89 Å, none at 5.90 Å, none at 7.39 Å and half at 7.42 Å)", "energy_meV_per_magnetic_atom": 0.6}, {"order": "spins opposed in half of the Gd–Gd pairs at 3.89 Å, all at 5.90 Å, all at 7.39 Å and half at 7.42 Å", "energy_meV_per_magnetic_atom": 2.5}, {"order": "spins opposed in all of the Gd–Gd pairs at 3.89 Å, none at 5.90 Å, all at 7.39 Å and none at 7.42 Å", "energy_meV_per_magnetic_atom": 5.7}]}, "structure": {"cell": {"a": 4.66, "b": 7.391, "c": 5.903}, "sites": [["Gd", "2a", 0, 0.0671, 0], ["Th", "2a", 0, 0.5741, 0.2096], ["Au", "2a", 0, 0.2008, 0.5051], ["Au", "2a", 0, 0.709, 0.6978]], "relaxed_in": "r²SCAN", "starting_structure": "a guess, made by putting other elements into another crystal's structure, and relaxing or resizing it with learned potentials"}, "ground_state": {"method": "r²SCAN", "program": "dft", "energy_above_hull_meV_per_atom": 4}, "notes_on_the_results": {"notes": ["By their coarse meshes of k-points, the list's energies can be several meV off.", "The magnetic order is undecided, since the lowest states are too close to rank with confidence. One of them has a net moment of 7.6 μB per formula unit, and the values are for another. Spins are opposed in half of the Gd–Gd pairs at 3.89 Å and in all at 4.66 Å. The spins form (100) layers 2.3 Å apart, two up and two down.", "This is the lowest state found from ten collinear starts. The list's distances and energies, per Gd, are from rougher runs with fewer k-points, on the structure relaxed from parallel spins. With the full k-points, and relaxed only where that promised a gain, this state lies 3.0 meV per Gd below parallel spins. Relaxing this order promised next to no gain, so its structure is the one to which the parallel start relaxed. The list leaves out further states, from +3.7 up."]}}